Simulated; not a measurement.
{"series": "The size of a vacancy of In in crystals with a gap, at the charge 0", "what_changes": "the host", "about": "These values are gathered from the members' own records, and the series may have further members that aren't given here. A pair of members is compared in the methods that have both. The methods disagree on it if two put it in opposite orders, each by more than any stated margin, and it's otherwise too close to tell if one is within that margin. Signs are counted likewise. A percentage is null where the mean size is within the margin. Agreement between methods doesn't show that they're right.", "quantities": [{"quantity": "the relaxation volume, in Å³", "methods_and_checks": ["Plane-wave PAW DFT, from supercells' stresses, with each method on its own lattice. Against measurements, and as a share of their mean size, HSE06 missed the volumes of 12 dopants in Si, Ge, GaAs and diamond by 20% on average, the pressure shifts of 16 levels in Si, Ge, GaAs and InP by 19%, and the traceless dipoles of 6 defects in Si and diamond by 26%, with every clear sign right. Most of those levels' shifts are largely the band's own. No other host was checked, and so no oxide or nitride."], "members": [{"member": "In0.5Ga0.5As ordered in (001) planes", "HSE06": -17.2, "DD-r²SCAN": -19.5}, {"member": "bixbyite In2O3", "HSE06": 3.1, "DD-r²SCAN": 2.6, "r²SCAN": 2.0}, {"member": "crystalline InGaZnO4 with Ga and Zn ordered", "note": "The search had doubts of its own about this state, such as a rearranged host or a poor fit to a point charge.", "HSE06": 8.1, "DD-r²SCAN": 6.3, "r²SCAN": 4.7, "HSEsol": 6.1}], "agreement": {"margin": 0.7, "all methods": {"on_each_member's_sign": {"agree": 3, "disagree": 0}, "on_each_pair's_order": {"agree": 3, "disagree": 0}}, "DD-r²SCAN against HSE06": {"on_each_member's_sign": {"agree": 3, "disagree": 0}, "on_each_pair's_order": {"agree": 3, "disagree": 0}, "mean_difference": -1.53, "mean_absolute_difference_as_percent_of_the_mean_size": 16.2, "mean_absolute_difference_in_changes_between_members_as_percent_of_their_mean_size": 7.1}, "r²SCAN against HSE06": {"on_each_member's_sign": {"agree": 2, "disagree": 0}, "on_each_pair's_order": {"agree": 1, "disagree": 0}, "mean_difference": -2.25, "mean_absolute_difference_as_percent_of_the_mean_size": 40.2, "mean_absolute_difference_in_changes_between_members_as_percent_of_their_mean_size": 46.0}}}]}